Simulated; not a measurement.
{"material": "Fd-3m YNi₂(111) on P-3m1 BaMg₂Sb₂(0001)", "family": "metals on semiconductors and insulators", "design": {"substrate": "BaMg2Sb2", "film": "YNi2", "fit": 1}, "method": "One abrupt interface between two stoichiometric slabs in vacuum, at 0 K, with the film strained to the substrate. Indices are on the axes of each space group's standard setting. Each crystal was relaxed beforehand in r²SCAN+rVV10 in VASP. The learned potential PET-MAD ranked its faces and endings, and with D3 chose the arrangement, and but for magnetic metals and some other magnets set the film's thinning and inner displacements and each slab's far face, which DFT holds as they are. r²SCAN+rVV10 in our DFT code (PAW, 480 eV, dipole correction) relaxed up to 6 Å on each side of the interface, and the same atoms of each slab alone, for up to three pairs of endings. The values are those of the pair with the highest work of separation less the cost of its two cuts, which is the potential's less what the bare slabs gain in DFT. Band edges are those of the unstrained bulk crystals in HSE06, plus any spin–orbit shift from r²SCAN in VASP, lined up by the atoms' potentials in each slab's middle, and followed to the interface along any field there.", "check_against_measurements": {"summary": "The barriers were compared with published measurements on 249 pairs, whatever face was measured and with a pair's two barriers related by its measured gap, and were 0.45 eV off for electrons and 0.53 for holes (root mean square), with the largest misses on wide gaps. Their differences between two substrates under one metal beat predicting none, though for electrons only narrowly without the gaps of over 5 eV, but those between two metals on one substrate didn't: they were 0.44 eV off against 0.38, though 70% of those measured at 0.2 eV or more had the right sign. The works were compared with those of 62 pairs, mostly from liquid drops on ceramics or glass and then raised by 28% (the median by which the solid metals' calculated surface energies exceed their liquids' measured surface tensions), and were 0.76 J/m² too high on average, most of all on nitrides, SiC and diamond, and their differences were worse than predicting none (1.04 against 0.54 J/m²). The dipole is unchecked. Where two metals' barriers were calculated to differ by 0.65 eV or more, the measured difference was typically a third of that, so a ranking of metals is the calculation's, and may not hold in real contacts. The 25 electron barriers that were calculated at 0.6 eV or less, with 1.5 eV or more for holes, were 0.5 eV too low on average. About a fifth of the library was added after this comparison: most of its magnets, ordered alloys and semimetals, every crystal of over 24 atoms, and those with Pr, Nd or a noble gas. Eleven electron barriers with those metals, seven of them Cr's, were then 0.77 eV off, or 0.43 without Cr on BN, which was 2.2 eV too low. Three more were stopped unfinished.", "properties": {"electron barrier": {"bar": "missed, with an error in a change of substrate of 0.63 eV, against a bar of 0.40 and 1.31 for predicting no change", "least_change_taken_as_resolved": "0.65 eV"}, "hole barrier": {"bar": "missed, with an error in a change of substrate of 0.80 eV, against a bar of 0.40 and 1.71 for predicting no change", "least_change_taken_as_resolved": "0.8 eV"}}, "failed": {"a barrier's change between two metals on one substrate": "an error of 0.44 eV, against a bar of 0.40 and 0.38 for predicting no change", "work of separation": "an error in a change of 1.04 J/m², against a bar of 0.45 and 0.54 for predicting no change"}}, "known_limit": "Against measurements of liquid metals on crystals with a gap, this method's works of separation did worse than predicting no change. They are those of ideal, clean faces, and can be many times the measured ones, above all on diamond, SiC and nitrides.", "warnings": ["Nothing tests how far the two crystals would react in time, or whether this interface could be grown. Other faces, endings or oxygen contents can give very different values."], "substrate": {"formula": "BaMg2Sb2", "space_group": "P-3m1", "lattice_lengths_A": [4.776, 4.776, 8.149], "face": "(0001)", "cells_in_the_ending": 1, "outer_planes_before_relaxing": "Mg, Sb at 0.9 Å", "on_the_relaxed_bare_face": "each element's outermost atom lies at a depth of 0.0 Å for Mg, 0.5 Å for Sb and 2.8 Å for Ba", "hse06_gap_eV": 1.17, "r2scan_rvv10_gap_without_spin_orbit_coupling_eV": 1.16, "spin_orbit_coupling_included": true, "bare_ionisation_energy_eV": 4.18, "bare_electron_affinity_eV": 3.01}, "film": {"formula": "YNi2", "space_group": "Fd-3m", "lattice_lengths_A": [7.101, 7.101, 7.101], "face": "(111)", "cells_in_the_ending": 1, "outer_planes_before_relaxing": "Ni, Y at 0.5 Å, Ni₃ at 2.0 Å", "on_the_relaxed_bare_face": "each element's outermost atom lies at a depth of 0.0 Å for Ni and 0.0 Å for Y", "note": "The lattice lengths are the unstrained crystal's, and the bare levels the strained film's.", "bare_work_function_eV": 3.81}, "fit": "1 cell of YNi₂(111) on 1 of BaMg₂Sb₂(0001), with [01-1] along [11-20], in 19.8 Å² and 33 atoms; the film is strained by −4.9% and −4.9% in the plane and +4.1% along its normal", "values": {"electron_barrier_eV": 0.39, "hole_barrier_eV": 0.77, "work_of_separation_J_per_m2": 2.12, "shortest_distance_across_A": 2.48, "interface_dipole_eV": 0.4}, "standard_errors": {}, "definitions": {"electron_barrier_eV": "The substrate's conduction edge less the Fermi level.", "hole_barrier_eV": "The Fermi level less the substrate's valence edge.", "work_of_separation_J_per_m2": "The energy to part the interface into two relaxed slabs, with the film still strained.", "shortest_distance_across_A": "The shortest distance between an atom of the substrate and one of the film.", "interface_dipole_eV": "How far joining raises the film's levels against the substrate's, from where a common vacuum level puts them."}, "search": ["the learned potential PET-MAD, with D3's dispersion, relaxed 48 placings of 3 pairs of endings, and has a work of separation of 2.33 J/m² for this one", "BaMg₂Sb₂ ends, before relaxing and in one cell of its face, in Mg, Sb at 0.9 Å", "YNi₂ ends, before relaxing and in one cell of its face, in Ni, Y at 0.5 Å, Ni₃ at 2.0 Å"], "other_endings": ["in the same DFT with YNi₂ ending in Y, Ni at 0.5 Å, Y at 1.0 Å, Ni₃ at 2.6 Å, which ranks 0.56 J/m² behind: electron barrier 0.75 eV, hole barrier 0.42 eV, dipole −1.00 eV and work of separation 1.85 J/m², with a bare work function of 2.77 eV for YNi₂ and Ni–Mg nearest across (its joined cell's furthest atom, of Y, moved 0.34 Å)", "in the same DFT with YNi₂ ending in Y, Ni₃ at 1.5 Å, which ranks 0.68 J/m² behind: electron barrier 0.09 eV, hole barrier 1.08 eV, dipole −0.40 eV and work of separation 1.46 J/m², with a bare work function of 2.70 eV for YNi₂ and Y–Mg nearest across (its joined cell's furthest atom, of Mg, moved 0.13 Å; less sure, for charge in r²SCAN's own bands)"], "bonding": "shortest distance across 2.48 Å (Ni–Sb, the film's atom first); contacts within 1.17 times their covalent radii and 0.7 Å of both atoms' shortest: Ni–Sb 5.1 per nm² at 2.48 Å, Ni–Mg 5.1 per nm² at 2.80 Å, Y–Mg 15.2 per nm² at 3.11–3.38 Å", "structure": {"cell_A": [[4.776, 0.0, 0.0], [-2.388, 4.136, 0.0], [0.0, 0.0, 50.4]], "symbols": "Mg Sb Ba Sb Mg Mg Sb Ba Sb Mg Mg Sb Ba Sb Mg Y Ni Ni Ni Y Ni Y Ni Ni Ni Y Ni Y Ni Ni Ni Y Ni", "substrate_atoms": 15, "positions_from_the_learned_potential_A": [[2.38, 1.38, 7.34], [-0.0, 2.76, 7.88], [0.0, 0.0, 10.18], [2.39, 1.38, 12.36], [0.0, 2.76, 13.24], [2.39, 1.38, 15.26], [0.0, 2.76, 16.14], [0.0, 0.0, 18.33], [2.39, 1.38, 20.51], [0.0, 2.76, 21.39], [2.39, 1.38, 23.41], [0.0, 2.76, 24.29], [2.38, 4.13, 26.43], [2.39, 1.4, 28.65], [-0.0, 2.61, 29.73], [-0.02, 2.34, 43.06], [2.37, 2.33, 41.47], [3.57, 0.26, 41.47], [1.18, 0.26, 41.48], [-0.01, 2.33, 39.96], [2.37, 3.71, 39.33], [2.37, 0.96, 38.77], [-0.02, 0.95, 37.24], [-1.21, 3.02, 37.23], [1.18, 3.02, 37.24], [2.37, 0.95, 35.65], [-0.02, 2.34, 35.16], [2.37, 3.72, 34.5], [-0.01, 3.69, 33.01], [1.17, 1.66, 33.03], [3.57, 1.66, 33.03], [2.38, 3.78, 31.3], [2.37, 0.91, 31.06]], "relaxed_positions_A": [[2.38, 1.38, 7.34], [-0.0, 2.76, 7.88], [0.0, 0.0, 10.18], [2.39, 1.38, 12.36], [0.0, 2.76, 13.24], [2.39, 1.38, 15.26], [0.0, 2.76, 16.14], [0.0, 0.0, 18.33], [2.39, 1.38, 20.51], [0.0, 2.76, 21.39], [2.39, 1.38, 23.41], [0.0, 2.76, 24.29], [2.38, 4.12, 26.45], [2.38, 1.39, 28.64], [-0.01, 2.62, 29.71], [-0.01, 2.35, 43.14], [2.38, 2.35, 41.56], [3.58, 0.28, 41.56], [1.19, 0.28, 41.56], [-0.01, 2.35, 40.04], [2.38, 3.73, 39.42], [2.38, 0.97, 38.86], [-0.01, 0.97, 37.32], [-1.2, 3.04, 37.32], [1.18, 3.04, 37.32], [2.37, 0.98, 35.73], [-0.01, 2.36, 35.21], [2.38, 3.74, 34.54], [-0.02, 3.7, 33.05], [1.17, 1.68, 33.06], [3.58, 1.68, 33.06], [2.37, 3.79, 31.33], [2.37, 0.93, 31.07]], "largest_force_eV_per_A": 0.017}, "run_times": ["structure search with the learned potential PET-MAD and D3 (33 atoms): 137 s on 16 vCPUs (AMD EPYC).", "r²SCAN+rVV10 potentials and edges of a bulk crystal in our DFT code (5 atoms): 6 s on 16 vCPUs (AMD EPYC).", "HSE06 band edges of a bulk crystal in our DFT code (5 atoms): 8 s on 16 vCPUs (AMD EPYC).", "r²SCAN+rVV10 relaxation of a slab in our DFT code, 5 runs (15 to 33 atoms): 37 to 146 s each on 16 vCPUs (AMD EPYC, Intel Xeon).", "r²SCAN+rVV10 single point of a slab in our DFT code, 5 runs (15 to 33 atoms): 21 to 113 s each on 16 vCPUs (AMD EPYC, Intel Xeon).", "r²SCAN+rVV10 relaxation of a slab in our DFT code, 2 runs (18 atoms): 44 to 68 s each on 16 vCPUs (AMD EPYC).", "r²SCAN+rVV10 single point of a slab in our DFT code, 2 runs (18 atoms): 63 to 122 s each on 16 vCPUs (AMD EPYC, Intel Xeon)."]}